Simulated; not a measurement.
{"material": "Pm-3m Ni₃Si(100) on I-4 ZnAl₂Se₄(001)", "family": "metals on semiconductors and insulators", "design": {"substrate": "ZnAl2Se4", "film": "Ni3Si", "fit": 1}, "method": "One abrupt interface between two stoichiometric slabs in vacuum, at 0 K, with the film strained to the substrate. Indices are on the axes of each space group's standard setting. Each crystal was relaxed beforehand in r²SCAN+rVV10 in VASP. The learned potential PET-MAD ranked its faces and endings, and with D3 chose the arrangement, and but for magnetic metals and some other magnets set the film's thinning and inner displacements and each slab's far face, which DFT holds as they are. r²SCAN+rVV10 in our DFT code (PAW, 480 eV, dipole correction) relaxed up to 6 Å on each side of the interface, and the same atoms of each slab alone, for up to three pairs of endings. The values are those of the pair with the highest work of separation less the cost of its two cuts, which is the potential's less what the bare slabs gain in DFT. Band edges are those of the unstrained bulk crystals in HSE06, plus any spin–orbit shift from r²SCAN in VASP, lined up by the atoms' potentials in each slab's middle, and followed to the interface along any field there.", "check_against_measurements": {"summary": "The barriers were compared with published measurements on 249 pairs, whatever face was measured and with a pair's two barriers related by its measured gap, and were 0.45 eV off for electrons and 0.53 for holes (root mean square), with the largest misses on wide gaps. Their differences between two substrates under one metal beat predicting none, though for electrons only narrowly without the gaps of over 5 eV, but those between two metals on one substrate didn't: they were 0.44 eV off against 0.38, though 70% of those measured at 0.2 eV or more had the right sign. The works were compared with those of 62 pairs, mostly from liquid drops on ceramics or glass and then raised by 28% (the median by which the solid metals' calculated surface energies exceed their liquids' measured surface tensions), and were 0.76 J/m² too high on average, most of all on nitrides, SiC and diamond, and their differences were worse than predicting none (1.04 against 0.54 J/m²). The dipole is unchecked. Where two metals' barriers were calculated to differ by 0.65 eV or more, the measured difference was typically a third of that, so a ranking of metals is the calculation's, and may not hold in real contacts. The 25 electron barriers that were calculated at 0.6 eV or less, with 1.5 eV or more for holes, were 0.5 eV too low on average. About a fifth of the library was added after this comparison: most of its magnets, ordered alloys and semimetals, every crystal of over 24 atoms, and those with Pr, Nd or a noble gas. Eleven electron barriers with those metals, seven of them Cr's, were then 0.77 eV off, or 0.43 without Cr on BN, which was 2.2 eV too low. Three more were stopped unfinished.", "properties": {"electron barrier": {"bar": "missed, with an error in a change of substrate of 0.63 eV, against a bar of 0.40 and 1.31 for predicting no change", "least_change_taken_as_resolved": "0.65 eV"}, "hole barrier": {"bar": "missed, with an error in a change of substrate of 0.80 eV, against a bar of 0.40 and 1.71 for predicting no change", "least_change_taken_as_resolved": "0.8 eV"}}, "failed": {"a barrier's change between two metals on one substrate": "an error of 0.44 eV, against a bar of 0.40 and 0.38 for predicting no change", "work of separation": "an error in a change of 1.04 J/m², against a bar of 0.45 and 0.54 for predicting no change"}}, "known_limit": "Against measurements of liquid metals on crystals with a gap, this method's works of separation did worse than predicting no change. They are those of ideal, clean faces, and can be many times the measured ones, above all on diamond, SiC and nitrides. Our DFT code often warns that a k-mesh, which is shifted off Γ, lacks the crystal's symmetry. For 107 bulk crystals with that warning, the HSE06 gaps were within 0.1 eV of VASP's. Its effect on the slabs is untested.", "warnings": ["Nothing tests how far the two crystals would react in time, or whether this interface could be grown. Other faces, endings or oxygen contents can give very different values."], "caution": "Some of these results are doubtful; see the notes after them.", "substrate": {"formula": "ZnAl2Se4", "space_group": "I-4", "lattice_lengths_A": [5.543, 5.543, 10.852], "face": "(001)", "cells_in_the_ending": 2, "outer_planes_before_relaxing": "Al, Se₄ at 1.3 Å, Zn₂Al₂ at 2.7 Å", "on_the_relaxed_bare_face": "each element's outermost atom lies at a depth of 0.0 Å for Se, 0.7 Å for Al and 1.1 Å for Zn", "hse06_gap_eV": 3.23, "r2scan_rvv10_gap_without_spin_orbit_coupling_eV": 2.89, "spin_orbit_coupling_included": true, "bare_ionisation_energy_eV": 7.05, "bare_electron_affinity_eV": 3.82}, "film": {"formula": "Ni3Si", "space_group": "Pm-3m", "lattice_lengths_A": [3.458, 3.458, 3.458], "face": "(100)", "cells_in_the_ending": 1, "outer_planes_before_relaxing": "Ni₂, NiSi at 1.7 Å", "on_the_relaxed_bare_face": "each element's outermost atom lies at a depth of 0.0 Å for Ni and 1.6 Å for Si", "note": "The lattice lengths are the unstrained crystal's, and the bare levels the strained film's.", "bare_work_function_eV": 5.01}, "fit": "5 cells of Ni₃Si(100) on 2 of ZnAl₂Se₄(001), with [02-1] along [110], in 61.4 Å² and 136 atoms; the film is strained by +1.4% and +1.4% in the plane and −1.3% along its normal", "values": {"electron_barrier_eV": 0.94, "hole_barrier_eV": 2.29, "work_of_separation_J_per_m2": 1.74, "shortest_distance_across_A": 2.28, "interface_dipole_eV": 0.25}, "standard_errors": {}, "definitions": {"electron_barrier_eV": "The substrate's conduction edge less the Fermi level.", "hole_barrier_eV": "The Fermi level less the substrate's valence edge.", "work_of_separation_J_per_m2": "The energy to part the interface into two relaxed slabs, with the film still strained.", "shortest_distance_across_A": "The shortest distance between an atom of the substrate and one of the film.", "interface_dipole_eV": "How far joining raises the film's levels against the substrate's, from where a common vacuum level puts them."}, "search": ["the learned potential PET-MAD, with D3's dispersion, relaxed 32 placings of 2 pairs of endings, and has a work of separation of 1.81 J/m² for this one", "ZnAl₂Se₄(001) is made neutral by a partly filled outer plane, and ends, before relaxing and in 2 cells of its face, in Al, Se₄ at 1.3 Å, Zn₂Al₂ at 2.7 Å", "Ni₃Si ends, before relaxing and in one cell of its face, in Ni₂, NiSi at 1.7 Å"], "other_endings": ["in the same DFT with Ni₃Si ending in NiSi, Ni₂ at 1.7 Å, which ranks 0.74 J/m² behind: electron barrier 1.40 eV, hole barrier 1.83 eV, dipole −0.80 eV and work of separation 0.99 J/m², with a bare work function of 4.42 eV for Ni₃Si and Ni–Al nearest across (its joined cell's furthest atom, of Al, moved 0.81 Å; less sure, for a field in a slab, states deep in a bare slab's gap and a rearranged bare slab)"], "bonding": "shortest distance across 2.28 Å (Ni–Al, the film's atom first); contacts within 1.17 times their covalent radii and 0.7 Å of both atoms' shortest: Ni–Al 6.5 per nm² at 2.28–2.37 Å, Ni–Se 16.3 per nm² at 2.29–2.51 Å", "structure": {"cell_A": [[5.543, 5.543, 0.0], [-5.543, 5.543, 0.0], [0.0, 0.0, 48.0]], "symbols": "Al Se Se Se Se Zn Al Zn Al Se Se Se Se Al Al Se Se Se Se Zn Al Zn Al Se Se Se Se Al Al Se Se Se Se Zn Al Zn Al Se Se Se Se Al Al Se Se Se Se Zn Al Zn Al Se Se Se Se Al Ni Si Ni Ni Ni Si Ni Ni Ni Si Ni Ni Ni Si Ni Ni Ni Si Ni Ni Ni Si Ni Ni Ni Si Ni Ni Ni Si Ni Ni Ni Si Ni Ni Ni Si Ni Ni Ni Si Ni Ni Ni Si Ni Ni Ni Si Ni Ni Ni Si Ni Ni Ni Si Ni Ni Ni Si Ni Ni Ni Si Ni Ni Ni Si Ni Ni Ni Si Ni Ni Ni Si Ni Ni", "substrate_atoms": 56, "positions_from_the_learned_potential_A": [[2.77, 5.55, 8.95], [-1.34, 9.72, 7.76], [-4.16, 6.86, 7.42], [-1.39, 4.23, 7.42], [1.33, 6.91, 7.76], [-2.78, 8.0, 8.92], [-5.26, 5.55, 8.95], [-2.77, 3.08, 8.92], [-0.29, 5.53, 8.95], [-4.07, 4.26, 10.6], [-1.29, 1.35, 10.37], [1.29, 4.2, 10.37], [-1.47, 6.83, 10.59], [-0.0, 2.77, 11.87], [-0.0, 8.31, 11.76], [-4.08, 6.91, 13.06], [4.08, 4.17, 13.06], [1.46, 6.91, 13.06], [-1.46, 4.17, 13.06], [-5.54, 5.54, 14.49], [2.77, 2.77, 14.49], [0.0, 5.54, 14.49], [-2.77, 2.77, 14.49], [-1.37, 7.0, 15.93], [1.37, 4.08, 15.93], [-1.37, 1.46, 15.93], [1.37, 9.63, 15.93], [2.77, 5.54, 17.2], [-2.77, 5.54, 17.2], [-1.31, 9.68, 18.48], [1.31, 1.4, 18.48], [-1.31, 4.14, 18.48], [1.31, 6.95, 18.48], [2.77, 2.77, 19.92], [-5.54, 5.54, 19.92], [-2.77, 2.77, 19.92], [0.0, 5.54, 19.92], [-4.14, 4.23, 21.35], [4.14, 6.85, 21.35], [1.4, 4.23, 21.35], [-1.4, 6.85, 21.35], [0.01, 2.76, 22.6], [-0.01, 8.32, 22.59], [-4.15, 6.85, 23.93], [4.04, 4.15, 23.91], [1.58, 6.93, 23.75], [-1.37, 4.15, 24.06], [5.26, 5.76, 25.35], [-2.61, 8.09, 25.3], [0.47, 5.33, 25.23], [2.57, 8.38, 25.37], [-0.82, 7.06, 26.56], [1.64, 3.7, 26.96], [3.49, 6.74, 26.85], [-4.19, 4.51, 26.68], [-1.57, 4.79, 27.23], [-0.38, 8.03, 40.58], [4.06, 4.7, 40.45], [0.18, 9.69, 38.86], [-2.04, 8.58, 38.86], [-0.38, 8.03, 37.15], [4.06, 4.7, 37.13], [0.17, 9.69, 35.45], [-2.04, 8.58, 35.45], [-0.38, 8.03, 33.75], [4.05, 4.7, 33.75], [0.18, 9.7, 32.07], [-2.05, 8.59, 32.07], [-0.4, 8.08, 30.4], [4.07, 4.69, 30.29], [0.2, 9.64, 28.72], [-2.03, 8.59, 28.67], [2.95, 6.92, 40.58], [1.84, 9.14, 40.45], [-2.04, 3.04, 38.86], [1.28, 7.47, 38.86], [2.94, 6.92, 37.15], [1.84, 9.14, 37.13], [-2.04, 3.04, 35.45], [1.28, 7.48, 35.45], [2.94, 6.92, 33.75], [1.84, 9.14, 33.75], [-2.05, 3.03, 32.04], [1.27, 7.47, 32.05], [2.94, 6.86, 30.36], [1.85, 9.09, 30.35], [-2.01, 2.96, 28.64], [1.25, 7.46, 28.76], [-1.49, 4.7, 40.58], [-2.6, 6.92, 40.45], [-0.93, 6.37, 38.86], [-3.15, 5.26, 38.86], [-1.49, 4.7, 37.15], [-2.6, 6.92, 37.13], [-0.94, 6.37, 35.45], [-3.15, 5.26, 35.45], [-1.49, 4.7, 33.75], [-2.6, 6.92, 33.75], [-0.94, 6.36, 32.03], [-3.15, 5.25, 32.04], [-1.51, 4.66, 30.34], [-2.63, 6.94, 30.32], [-0.98, 6.41, 28.79], [-3.23, 5.23, 28.75], [1.84, 3.6, 40.58], [0.73, 5.81, 40.45], [2.39, 5.26, 38.86], [0.17, 4.15, 38.86], [1.84, 3.6, 37.15], [0.73, 5.81, 37.13], [2.39, 5.26, 35.45], [0.17, 4.15, 35.45], [1.84, 3.6, 33.75], [0.73, 5.81, 33.75], [2.39, 5.26, 32.08], [0.17, 4.15, 32.03], [1.89, 3.66, 30.36], [0.74, 5.81, 30.31], [2.44, 5.28, 28.55], [0.16, 4.15, 28.72], [-4.81, 5.81, 40.58], [-0.38, 2.49, 40.45], [1.28, 1.93, 38.86], [4.61, 6.37, 38.86], [-4.82, 5.81, 37.15], [-0.38, 2.49, 37.13], [1.28, 1.93, 35.45], [4.61, 6.37, 35.45], [-4.82, 5.81, 33.75], [-0.38, 2.49, 33.75], [1.29, 1.95, 32.05], [4.6, 6.37, 32.06], [-4.83, 5.83, 30.41], [-0.37, 2.48, 30.33], [1.28, 1.94, 28.72], [4.7, 6.34, 28.75]], "relaxed_positions_A": [[2.77, 5.55, 8.95], [-1.34, 9.72, 7.76], [-4.16, 6.86, 7.42], [-1.39, 4.23, 7.42], [1.33, 6.91, 7.76], [-2.78, 8.0, 8.92], [-5.26, 5.55, 8.95], [-2.77, 3.08, 8.92], [-0.29, 5.53, 8.95], [-4.07, 4.26, 10.6], [-1.29, 1.35, 10.37], [1.29, 4.2, 10.37], [-1.47, 6.83, 10.59], [-0.0, 2.77, 11.87], [-0.0, 8.31, 11.76], [-4.08, 6.91, 13.06], [4.08, 4.17, 13.06], [1.46, 6.91, 13.06], [-1.46, 4.17, 13.06], [-5.54, 5.54, 14.49], [2.77, 2.77, 14.49], [0.0, 5.54, 14.49], [-2.77, 2.77, 14.49], [-1.37, 7.0, 15.93], [1.37, 4.08, 15.93], [-1.37, 1.46, 15.93], [1.37, 9.63, 15.93], [2.77, 5.54, 17.2], [-2.77, 5.54, 17.2], [-1.31, 9.68, 18.48], [1.31, 1.4, 18.48], [-1.31, 4.14, 18.48], [1.31, 6.95, 18.48], [2.77, 2.77, 19.92], [-5.54, 5.54, 19.92], [-2.77, 2.77, 19.92], [0.0, 5.54, 19.92], [-4.14, 4.23, 21.35], [4.14, 6.85, 21.35], [1.4, 4.23, 21.35], [-1.4, 6.85, 21.35], [0.02, 2.75, 22.62], [-0.01, 8.32, 22.63], [-4.16, 6.84, 23.93], [4.02, 4.18, 23.9], [1.57, 6.9, 23.77], [-1.37, 4.13, 24.01], [5.24, 5.79, 25.43], [-2.61, 8.09, 25.29], [0.44, 5.28, 25.28], [2.56, 8.41, 25.37], [-0.82, 7.05, 26.53], [1.7, 3.64, 27.04], [3.43, 6.79, 26.92], [-4.21, 4.49, 26.68], [-1.6, 4.81, 27.27], [-0.38, 8.06, 40.61], [4.06, 4.73, 40.48], [0.18, 9.72, 38.89], [-2.04, 8.61, 38.89], [-0.38, 8.06, 37.19], [4.06, 4.73, 37.17], [0.17, 9.72, 35.49], [-2.04, 8.61, 35.49], [-0.38, 8.06, 33.78], [4.05, 4.73, 33.78], [0.18, 9.73, 32.1], [-2.04, 8.61, 32.1], [-0.42, 8.09, 30.43], [4.08, 4.7, 30.32], [0.19, 9.66, 28.77], [-2.01, 8.59, 28.65], [2.95, 6.95, 40.61], [1.84, 9.17, 40.48], [-2.04, 3.07, 38.89], [1.28, 7.5, 38.89], [2.94, 6.95, 37.19], [1.84, 9.17, 37.17], [-2.04, 3.07, 35.49], [1.28, 7.5, 35.49], [2.95, 6.95, 33.78], [1.84, 9.17, 33.78], [-2.05, 3.06, 32.06], [1.28, 7.5, 32.08], [2.95, 6.87, 30.38], [1.84, 9.12, 30.37], [-2.02, 2.97, 28.65], [1.26, 7.48, 28.79], [-1.49, 4.73, 40.61], [-2.59, 6.95, 40.48], [-0.93, 6.39, 38.89], [-3.15, 5.29, 38.89], [-1.49, 4.73, 37.19], [-2.59, 6.95, 37.17], [-0.93, 6.39, 35.49], [-3.15, 5.29, 35.49], [-1.49, 4.73, 33.78], [-2.6, 6.95, 33.78], [-0.93, 6.38, 32.06], [-3.14, 5.29, 32.07], [-1.49, 4.67, 30.36], [-2.63, 6.95, 30.35], [-0.96, 6.43, 28.8], [-3.24, 5.25, 28.79], [1.84, 3.62, 40.61], [0.73, 5.84, 40.48], [2.39, 5.29, 38.89], [0.17, 4.18, 38.89], [1.84, 3.62, 37.19], [0.73, 5.84, 37.17], [2.39, 5.29, 35.49], [0.17, 4.18, 35.49], [1.84, 3.62, 33.78], [0.73, 5.84, 33.78], [2.39, 5.29, 32.11], [0.17, 4.17, 32.06], [1.89, 3.7, 30.37], [0.73, 5.84, 30.35], [2.44, 5.3, 28.57], [0.17, 4.18, 28.71], [-4.81, 5.84, 40.61], [-0.38, 2.51, 40.48], [1.28, 1.96, 38.89], [4.61, 6.39, 38.89], [-4.82, 5.84, 37.19], [-0.38, 2.52, 37.17], [1.28, 1.96, 35.49], [4.61, 6.39, 35.49], [-4.81, 5.84, 33.78], [-0.38, 2.51, 33.78], [1.3, 1.99, 32.07], [4.6, 6.4, 32.11], [-4.84, 5.88, 30.44], [-0.37, 2.5, 30.37], [1.29, 1.95, 28.73], [4.72, 6.35, 28.76]], "largest_force_eV_per_A": 0.033}, "notes_on_the_results": {"warnings": ["Alone, the slab of ZnAl₂Se₄ has states deep in its gap, as a face that isn't fully reconstructed does. Its bare levels, the dipole and the work may therefore be far from a real surface's, and so may the line-up where the crystals hardly bond.", "The joined cell has rearranged, moving an atom of Al in ZnAl₂Se₄ by 1.6 Å, and another search could end elsewhere.", "Alone, the slab of ZnAl₂Se₄ has rearranged, moving an atom of Al by 3.3 Å. Its bare levels are that slab's, and the work is measured against it."]}, "run_times": ["structure search with the learned potential PET-MAD and D3 (136 atoms): 480 s on 16 vCPUs (AMD EPYC).", "r²SCAN+rVV10 potentials and edges of a bulk crystal in our DFT code (7 atoms): 7 s on 16 vCPUs (AMD EPYC).", "HSE06 band edges of a bulk crystal in our DFT code (7 atoms): 12 s on 16 vCPUs (AMD EPYC).", "r²SCAN+rVV10 relaxation of a slab in our DFT code, 5 runs (56 to 136 atoms): 39 to 448 s each on 16 vCPUs (AMD EPYC).", "r²SCAN+rVV10 single point of a slab in our DFT code, 5 runs (56 to 136 atoms): 42 to 322 s each on 16 vCPUs (AMD EPYC)."]}